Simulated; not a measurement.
{"formula": "La6Mg23S", "space_group": "Fm-3m", "property": "Bader charges", "method": {"name": "r²SCAN, with Bader's analysis of the density", "program": "our DFT code", "known_error": "In our tests on over 100 crystals, our DFT code's and VASP's mean charges of an element differed by 0.01 e in the median, and by about 0.3 e at most, in perchlorates, where our DFT code's match a calculation with all the electrons."}, "notes": ["Sites are numbered by element in the order of the structure's list, and are given only where an element's atoms differ by 0.05 e or more.", "A Bader charge is not an oxidation state: in a salt it's usually smaller, and in an alloy it also counts how the atoms share the space.", "Our own script averages the atoms' charges, and gives any maximum of the density on a bond between two like atoms of a non-metal or metalloid to those atoms.", "Electrons between the atoms, as in an electride, count as an atom's unless the density has a maximum there."], "values": {"mean_charges_e": {"La": 1.1, "Mg": -0.22, "S": -1.58}, "charges_of_unlike_sites_e": {"Mg1": 0.28, "Mg2": -0.06, "Mg3": 0.15, "Mg4": -0.77}, "mean_basin_volumes_Å3": {"La": 29.3, "Mg": 24.9, "S": 27.7}}, "structure": {"cell": {"a": 14.593}, "sites": [["La", "24e", 0.2983, 0, 0], ["Mg", "4a", 0, 0, 0], ["Mg", "24d", 0, 0.25, 0.25], ["Mg", "32f", 0.122, 0.122, 0.122], ["Mg", "32f", 0.3274, 0.3274, 0.3274], ["S", "4b", 0.5, 0.5, 0.5]], "relaxed_in": "r²SCAN", "starting_structure": "a guess, made by putting other elements into another crystal's structure, and relaxing or resizing it with learned potentials"}, "ground_state": {"method": "r²SCAN", "program": "our DFT code", "energy_above_hull_meV_per_atom": 0, "magnetic_order": "none"}, "run_times": {"this_property": ["Our DFT code, r²SCAN single point with Bader charges (30 atoms, 5×5×5 k-mesh): 29 s on 16 vCPUs (AMD EPYC)."]}}